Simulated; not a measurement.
{"title": "V dissolved in Ti₂AlC", "series": ["Guests in Ti₂AlC, between the sites", "Guests in Ti₂AlC, on the Al site", "Guests in Ti₂AlC, on the Ti site", "V in conducting carbides, between the sites", "V in conducting carbides, on a metal's site"], "method": "Plane-wave PAW DFT in our DFT code, in a neutral periodic cell of the ideal crystal, of fixed size, at 0 K, with no zero-point energy or spin–orbit coupling. The learned potential PET-OMat-S 1.0 proposed starting structures, and gives none of the values. r²SCAN relaxed them with quicker settings: a 2×2×2 k-mesh, a smearing of 0.2 eV, coarser grids, larger cores for a host's late metals, and plane waves that fade out around 390 eV. r²SCAN's energies are single points at those structures, on a 6×6×5 mesh (interpolated from a coarser one) with that cutoff at 390 eV and a search for lower electronic and magnetic states, and are extrapolated from a smearing of 0.1 eV to none. PBEsol, RPBE and optB86b-vdW gave single points on the coarse mesh, with spin only where r²SCAN has moments and with those structures stretched to each one's own lattice, and take r²SCAN's correction for the mesh.", "definitions": "A solution energy is that of putting one guest atom in the crystal, and is positive where that costs energy. The guest comes from body-centred cubic V. A removed host atom joins its own pure element (hexagonal close-packed Ti; face-centred cubic Al; diamond), so energies for different sites aren't for one equilibrium. A relaxation volume is by how much the defect would swell the crystal at a fixed shape (which the bulk modulus also assumes), from the cell's pressure. The strain energy is roughly what that swelling would take off the solution energy, and hasn't been taken off.", "known_errors": "These solution energies haven't been checked against measurements. In tests, a final mesh 1.6 times as dense moved 9 solution energies by 0.03 eV on average (0.9% of their size, and 0.06 eV at most). Cells of twice the size moved 15 solution energies by 0.05 eV on average (1.4% of their size, and 0.19 eV at most). VASP in our DFT code's place moved 9 solution energies by 0.01 eV on average (0.3% of their size, and 0.03 eV at most).", "host": {"name": "Ti₂AlC", "structure": "layered MAX phase", "space_group": "P6_3/mmc (194)", "r²SCAN lattice constants, Å": [3.055, 3.055, 13.717], "r²SCAN bulk modulus, GPa": 147, "supercell": "128 sites, at least 12.22 Å from their images", "formation energy, eV per atom": {"r²SCAN": -0.83, "PBEsol": -0.77, "RPBE": -0.74, "optB86b-vdW": -0.77}, "r²SCAN mean Bader charges, e": {"Ti": 1.45, "Al": -0.82, "C": -2.07}}, "sites": {"on the Ti site": {"solution energy, eV": {"against pure Ti": {"r²SCAN": 0.44, "PBEsol": 0.37, "RPBE": 0.37, "optB86b-vdW": 0.41}}, "agreement": "r²SCAN, PBEsol, RPBE and optB86b-vdW put it from 0.37 to 0.44 eV, a spread of 16% of r²SCAN's value.", "in r²SCAN": {"guest's nearest atoms' distances, Å": {"C": [2.03, 2.03, 2.03]}, "guest's Bader charge, e": 1.12, "guest's Bader volume, Å³": 10.9, "guest's moment, μB": 0.0, "relaxation volume, Å³": -4.4, "those distances in the perfect crystal, Å": {"C": [2.1, 2.1, 2.1]}, "guest's distance from the site, Å": 0.07, "largest move of a host atom, Å": 0.06, "strain energy of the fixed cell, eV": 0.0, "atoms around the guest (x y z from it, Å)": "C -1.50 -0.87 1.06; C 0.00 1.74 1.06; C 1.50 -0.87 1.06; Ti -1.53 0.88 2.22; Ti 1.53 0.88 2.22; Ti 0.00 -1.76 2.22; Al -1.48 0.85 -2.32; Al 1.49 0.85 -2.32; Al 0.00 -1.72 -2.32; Ti -1.52 -2.64 -0.08; Ti -3.05 0.00 -0.08; Ti -1.52 2.64 -0.08; Ti 1.52 -2.64 -0.08; Ti 1.52 2.64 -0.08; Ti 3.05 0.00 -0.08"}}, "on the Al site": {"solution energy, eV": {"against pure Al": {"r²SCAN": 1.75, "PBEsol": 2.16, "RPBE": 1.9, "optB86b-vdW": 2.1}}, "agreement": "r²SCAN, PBEsol, RPBE and optB86b-vdW put it from 1.75 to 2.16 eV, a spread of 23% of r²SCAN's value.", "in r²SCAN": {"guest's nearest atoms' distances, Å": {"Ti": [2.88, 2.88, 2.88, 2.88, 2.88, 2.88], "Al": [3.02, 3.02, 3.03, 3.03, 3.03, 3.03]}, "guest's Bader charge, e": -0.33, "guest's Bader volume, Å³": 19.8, "guest's moment, μB": 2.37, "relaxation volume, Å³": -0.7, "those distances in the perfect crystal, Å": {"Ti": [2.89, 2.89, 2.89, 2.89, 2.89, 2.89], "Al": [3.05, 3.05, 3.05, 3.05, 3.05, 3.05]}, "guest's distance from the site, Å": 0.01, "largest move of a host atom, Å": 0.03, "strain energy of the fixed cell, eV": 0.0, "atoms around the guest (x y z from it, Å)": "Ti 0.00 1.75 -2.29; Ti -1.52 -0.88 -2.28; Ti -1.51 -0.88 2.29; Ti 0.00 1.75 2.29; Ti 1.52 -0.88 -2.28; Ti 1.52 -0.88 2.28; Al -1.50 2.62 0.00; Al -3.02 -0.01 0.00; Al 1.51 2.62 0.00; Al -1.52 -2.62 0.00; Al 3.03 -0.01 0.00; Al 1.53 -2.62 0.00"}}, "added, as an interstitial": {"solution energy, eV": {"r²SCAN": 1.92, "PBEsol": 2.29, "RPBE": 2.11, "optB86b-vdW": 2.19}, "agreement": "r²SCAN, PBEsol, RPBE and optB86b-vdW put it from 1.92 to 2.29 eV, a spread of 19% of r²SCAN's value.", "in r²SCAN": {"form": "The guest lies off the sites, 1.01 Å from the nearest. Empty or shared site: Al (1.0 Å from the guest). An atom of Al lies off the sites, 2.39 Å from the guest.", "guest's nearest atoms' distances, Å": {"Al": [2.39, 2.47, 2.67, 2.81], "Ti": [2.61, 2.61, 2.93, 2.93]}, "guest's moment, μB": 2.06, "relaxation volume, Å³": 11.7, "atoms around the guest (x y z from it, Å)": "Al 0.65 2.30 0.00; Al -1.05 -2.24 0.00; Ti 0.66 -1.02 2.31; Ti 0.66 -1.02 -2.31; Al -2.54 0.83 0.00; Al 2.11 -1.87 0.00; Ti -0.88 1.66 2.25; Ti -0.88 1.66 -2.25; Ti -2.37 -0.98 2.26; Ti -2.37 -0.98 -2.26", "strain energy of the fixed cell, eV": 0.04}}}, "run_times": ["r²SCAN relaxation of the perfect supercell, in our DFT code (128 atoms): 74 s on 16 vCPUs (AMD EPYC).", "r²SCAN single points at the full cutoff, on the fine mesh with a search for lower electronic states, and on the coarse mesh, in our DFT code (128 atoms): 352 s on 32 vCPUs (AMD EPYC).", "single points in PBEsol, RPBE, optB86b-vdW, in our DFT code (128 atoms): 175 s on 8 vCPUs (AMD EPYC).", "relaxations of a reference crystal or molecule in each functional, in our DFT code, 10 runs (1 to 8 atoms): 4 to 49 s each on 8 vCPUs (AMD EPYC, Intel Xeon).", "a search for single sites' forms with the learned potential PET-OMat-S 1.0, which only proposes structures, 2 runs (128 atoms): 61 to 78 s each on 4 vCPUs (Intel Xeon).", "r²SCAN relaxations of one site, in our DFT code, 2 runs (128 atoms): 310 to 485 s each on 8 vCPUs (AMD EPYC 9755).", "r²SCAN single points at the full cutoff, on the fine mesh with a search for lower electronic states, and on the coarse mesh, in our DFT code, 7 runs (128 to 129 atoms): 29 to 38 s each on one H100.", "single points in PBEsol, RPBE, optB86b-vdW, in our DFT code, 3 runs (128 to 129 atoms): 11 to 93 s each on one H100.", "a search for forms and paths with the learned potential PET-OMat-S 1.0, which only proposes structures, 2 runs (129 atoms): 2,369 to 3,115 s each on 8 vCPUs (AMD EPYC).", "a stretch of the search for the lowest path, which is many r²SCAN relaxations and elastic bands, in our DFT code, 2 runs (129 atoms): 1,684 to 2,398 s each on one H100."]}